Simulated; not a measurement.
{"series": "Adsorption of the chlorosilanes on fluorinated wurtzite ZnO(10-10), with 11.9 F per nm²", "what_changes": "the number of Cl", "about": "These values are gathered from the members' own records, and the series may have further members that aren't given here. A pair of members is compared in the methods that have both. The methods disagree on it if two put it in opposite orders, each by more than any stated margin, and it's otherwise too close to tell if one is within that margin. Signs are counted likewise. A percentage is null where the mean size is within the margin. Agreement between methods doesn't show that they're right.", "quantities": [{"quantity": "adsorption energy, in eV", "methods_and_checks": ["Plane-wave PAW DFT, with one adsorbate in a periodic slab's cell. A learned potential proposed the poses, r²SCAN+rVV10 relaxed the best, and the other functionals took its lowest structure, which they relaxed again on metals and left as it was elsewhere, so another form may be lower in them. Each value is for the lowest structure found in which the adsorbate stays whole, counted from the clean slab and the free adsorbate, and is negative for binding. A member that reacted in every start, or in effect in its lowest structure, is missing. Reactions weren't searched for and no barrier was calculated, so a member with no remark on a lower product may be only metastable too. Members can also differ in their cell, as each one's coverage shows, and unlike surfaces in their slab's thickness and in how fully they're ended."], "members": [{"member": "SiH4", "note": "0.7 per nm²; H partly bonded to the surface's Zn at 2.08 Å; counted from a metastable form of the clean slab; its class is unchecked against measurements", "r²SCAN+rVV10": -0.37, "rev-vdW-DF2": -0.24, "RPBE-D3": -0.26, "HSE06-D3": -0.34, "ωB97M-V": -0.33}, {"member": "SiH2Cl2", "note": "0.7 per nm²; no bond to the surface; counted from a metastable form of the clean slab; the search also met a lower product of a reaction, at -1.51 eV in r²SCAN+rVV10; its class is unchecked against measurements", "r²SCAN+rVV10": -0.55, "rev-vdW-DF2": -0.38, "RPBE-D3": -0.33, "HSE06-D3": -0.53, "ωB97M-V": -0.54}, {"member": "SiHCl3", "note": "0.7 per nm²; no bond to the surface; counted from a metastable form of the clean slab; the search also met a lower product of a reaction, at -1.78 eV in r²SCAN+rVV10; its class is unchecked against measurements", "r²SCAN+rVV10": -0.55, "rev-vdW-DF2": -0.37, "RPBE-D3": -0.34, "HSE06-D3": -0.54, "ωB97M-V": -0.54}, {"member": "SiCl4", "note": "0.7 per nm²; no bond to the surface; counted from a metastable form of the clean slab; the search also met a lower product of a reaction, at -1.74 eV in r²SCAN+rVV10; its class is unchecked against measurements", "r²SCAN+rVV10": -0.54, "rev-vdW-DF2": -0.37, "RPBE-D3": -0.36, "HSE06-D3": -0.56, "ωB97M-V": -0.53}], "agreement": {"margin": 0.05, "all methods": {"on_each_member's_sign": {"agree": 4, "disagree": 0}, "on_each_pair's_order": {"agree": 3, "disagree": 0, "too_close_to_tell": 3}}, "rev-vdW-DF2 against r²SCAN+rVV10": {"on_each_member's_sign": {"agree": 4, "disagree": 0}, "on_each_pair's_order": {"agree": 3, "disagree": 0, "too_close_to_tell": 3}, "mean_difference": 0.163, "mean_absolute_difference_as_percent_of_the_mean_size": 32.3, "mean_absolute_difference_in_changes_between_members_as_percent_of_their_mean_size": 27.3}, "RPBE-D3 against r²SCAN+rVV10": {"on_each_member's_sign": {"agree": 4, "disagree": 0}, "on_each_pair's_order": {"agree": 3, "disagree": 0, "too_close_to_tell": 3}, "mean_difference": 0.18, "mean_absolute_difference_as_percent_of_the_mean_size": 35.8, "mean_absolute_difference_in_changes_between_members_as_percent_of_their_mean_size": 65.5}, "HSE06-D3 against r²SCAN+rVV10": {"on_each_member's_sign": {"agree": 4, "disagree": 0}, "on_each_pair's_order": {"agree": 3, "disagree": 0, "too_close_to_tell": 3}, "mean_difference": 0.01, "mean_absolute_difference_as_percent_of_the_mean_size": 4.0, "mean_absolute_difference_in_changes_between_members_as_percent_of_their_mean_size": 29.1}, "ωB97M-V against r²SCAN+rVV10": {"on_each_member's_sign": {"agree": 4, "disagree": 0}, "on_each_pair's_order": {"agree": 3, "disagree": 0, "too_close_to_tell": 3}, "mean_difference": 0.0175, "mean_absolute_difference_as_percent_of_the_mean_size": 3.5, "mean_absolute_difference_in_changes_between_members_as_percent_of_their_mean_size": 16.4}}}]}